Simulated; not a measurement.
{"material": "amorphous Sb₂₅Si₁₁Ge₈Te₅₆", "family": "chalcogenide glasses", "design": {"Ge": 8, "As": 0, "Sb": 25, "Si": 11, "Ga": 0, "chalcogens": {"Te": 100}}, "nominal_atomic_percent": {"Sb": 25, "Si": 11, "Ge": 8, "Te": 56.0}, "method": "One small cell of this glass, which a learned potential quenched from the melt. r²SCAN-D3 in the DFT code relaxed the atoms without spin, in a cell whose volume the potential had set, and HSE06 was run on the result. A gap lies between a cell's highest filled and lowest empty levels at Γ. The gap without tail states leaves about four orbitals per hundred atoms out of each band. The formation energy is from the elements' crystals, with no correction. The quench is many orders of magnitude faster than any real melt's, and the glass has no hydrogen or pores, so a deposited film may be denser or lighter. This composition may crystallise or unmix when it is really melted. In tests r²SCAN-D3 lowered the potential's resting cells by 20 to 75 meV/atom, so the potential's structures are approximate.", "check_against_measurements": "None of these values has been checked against measurements.", "atoms_in_the_cell": {"Ge": 6, "Sb": 20, "Si": 9, "Te": 45}, "shows_crystalline_order": false, "formation_energy_ev_per_atom": 0.028, "r2scan_gap_ev": 0.738, "r2scan_gap_without_tail_states_ev": 1.161, "hse06_gap_ev": 0.961, "hse06_gap_without_tail_states_ev": 1.47, "relaxation": {"converged": true, "steps": 15, "energy_change_ev": -2.426, "largest_force_left_ev_per_angstrom": 0.047}, "structure_from_the_learned_potential": {"cubic_cell_side_angstrom": 14.046, "positions_angstrom": {"Ge": [[12.474, 0.81, 8.454], [6.697, 8.2, 5.167], [8.099, 9.002, 3.22], [0.257, 8.202, 7.37], [3.16, 1.504, 0.965], [5.029, 11.428, 1.385]], "Sb": [[6.043, 11.704, 12.024], [3.49, 6.241, 9.238], [10.383, 0.453, 6.669], [12.625, 9.693, 11.492], [4.091, 9.089, 5.857], [7.113, 5.817, 7.984], [4.911, 7.575, 11.434], [3.152, 1.715, 8.186], [8.609, 8.956, 10.062], [8.083, 1.975, 7.614], [1.368, 8.769, 11.566], [10.416, 5.721, 3.632], [13.316, 1.827, 1.435], [5.316, 1.652, 11.732], [9.447, 12.213, 8.159], [4.526, 5.147, 3.101], [4.028, 5.825, 13.661], [10.146, 3.57, 13.522], [12.62, 11.645, 6.355], [1.153, 0.688, 11.666]], "Si": [[0.095, 4.013, 6.981], [2.645, 8.347, 7.934], [10.83, 11.448, 2.824], [9.679, 0.791, 11.095], [1.644, 2.504, 4.495], [7.36, 10.734, 1.693], [4.488, 0.602, 6.184], [3.016, 8.477, 2.231], [11.301, 7.956, 0.776]], "Te": [[2.848, 0.296, 4.232], [3.606, 13.596, 10.584], [0.437, 13.34, 7.68], [6.638, 4.209, 13.456], [10.342, 9.644, 4.495], [11.772, 13.485, 10.632], [8.937, 7.074, 1.483], [5.005, 12.326, 7.107], [12.211, 9.279, 8.709], [7.705, 13.683, 9.954], [0.932, 6.221, 10.4], [5.371, 3.13, 9.245], [13.581, 3.126, 9.267], [0.415, 9.823, 5.288], [1.475, 7.425, 0.504], [8.693, 12.775, 2.391], [6.249, 3.053, 1.872], [3.002, 10.933, 2.946], [9.704, 3.215, 10.517], [10.35, 3.156, 2.563], [8.078, 10.151, 13.36], [12.473, 13.098, 3.79], [9.445, 4.411, 7.157], [12.929, 6.134, 6.453], [1.126, 13.773, 0.315], [5.474, 13.893, 0.604], [11.96, 10.43, 0.793], [6.007, 9.98, 9.661], [13.28, 2.335, 5.263], [7.543, 6.429, 10.973], [12.972, 3.178, 13.067], [12.754, 6.573, 2.285], [5.367, 7.606, 1.601], [2.811, 2.91, 12.519], [1.45, 3.641, 2.234], [6.488, 1.785, 5.218], [2.33, 10.387, 9.367], [7.499, 11.769, 6.071], [2.52, 7.169, 4.397], [8.555, 8.144, 7.197], [11.522, 7.238, 12.385], [6.685, 5.574, 4.879], [2.641, 4.06, 6.342], [3.894, 10.395, 13.3], [9.394, 0.845, 13.582]]}}, "structure_relaxed_by_dft": {"cubic_cell_side_angstrom": 14.046, "positions_angstrom": {"Ge": [[12.437, 0.759, 8.318], [6.547, 8.569, 5.508], [8.319, 8.659, 3.507], [0.306, 8.19, 7.373], [3.112, 1.321, 1.15], [5.348, 11.395, 1.507]], "Sb": [[6.08, 11.883, 12.136], [3.289, 6.17, 9.487], [10.468, 0.351, 6.446], [12.308, 9.777, 11.23], [3.835, 9.454, 6.097], [7.728, 5.579, 7.676], [4.764, 7.664, 11.568], [3.082, 1.806, 8.535], [8.423, 9.156, 10.158], [8.352, 2.034, 7.618], [1.083, 9.156, 11.786], [9.739, 5.727, 3.136], [13.133, 1.965, 1.535], [5.307, 1.696, 11.879], [9.211, 12.089, 7.643], [4.452, 5.19, 2.185], [3.626, 5.613, 13.543], [10.031, 3.173, 13.425], [12.795, 11.865, 6.222], [1.16, 0.311, 11.744]], "Si": [[13.962, 4.031, 6.944], [2.619, 8.277, 8.157], [11.102, 11.269, 2.913], [9.647, 0.585, 10.921], [1.501, 2.611, 4.505], [7.7, 10.617, 1.89], [4.361, 0.826, 6.38], [3.377, 8.466, 2.543], [11.222, 7.744, 0.522]], "Te": [[2.778, 0.441, 4.368], [3.638, 13.559, 10.434], [0.577, 13.505, 7.64], [6.83, 3.909, 13.163], [10.59, 9.711, 4.8], [11.829, 13.445, 10.455], [8.962, 6.646, 0.575], [4.94, 12.555, 7.242], [12.227, 9.34, 8.485], [7.738, 13.479, 9.673], [0.879, 6.464, 10.896], [5.542, 3.023, 9.373], [13.278, 3.149, 9.196], [0.543, 9.865, 5.329], [1.82, 7.382, 0.825], [9.02, 12.699, 2.65], [6.507, 3.355, 1.808], [3.264, 10.949, 3.031], [9.669, 2.993, 10.285], [10.289, 2.88, 2.328], [8.339, 10.565, 13.416], [13.029, 12.785, 3.476], [9.875, 4.177, 6.505], [13.042, 6.225, 6.195], [1.198, 13.512, 0.389], [5.562, 13.923, 0.989], [11.818, 10.222, 0.67], [5.793, 10.078, 9.792], [13.115, 2.396, 5.198], [7.469, 6.772, 11.287], [12.998, 2.948, 12.978], [12.357, 6.64, 2.459], [5.745, 7.784, 1.916], [2.609, 2.692, 12.587], [1.233, 3.737, 2.255], [6.253, 2.147, 5.431], [2.229, 10.363, 9.542], [7.163, 12.168, 5.63], [2.69, 7.311, 4.656], [8.606, 8.27, 7.355], [11.611, 7.17, 12.111], [6.095, 5.902, 5.45], [2.454, 4.068, 6.412], [4.139, 10.406, 13.459], [9.358, 0.406, 13.398]]}}, "run_times": ["a learned potential's quench at 0.5 K/ps in LAMMPS, 4 melts to a run, 4 runs (400 atoms): 4,784 to 4,822 s each on 4 vCPUs (AMD EPYC).", "a learned potential's quench of 6 small cells in LAMMPS (80 atoms): 202 s on 4 vCPUs (AMD EPYC).", "r²SCAN-D3 relaxation, 6 runs (79 to 81 atoms): 85 to 536 s each on 16 vCPUs (AMD EPYC, Intel Xeon).", "r²SCAN-D3 single point, 6 runs (79 to 81 atoms): 8 to 17 s each on 16 vCPUs (AMD EPYC, Intel Xeon).", "HSE06 single point, 6 runs (79 to 81 atoms): 33 to 81 s each on 16 vCPUs (AMD EPYC, Intel Xeon)."]}